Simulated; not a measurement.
{"series": "On δ-ZnCl₂(100), one Zn atom takes one PMe₃ after another", "what_changes": "their number", "about": "These values are gathered from the members' own records, and the series may have further members that aren't given here. A pair of members is compared in the methods that have both. The methods disagree on it if two put it in opposite orders, each by more than any stated margin, and it's otherwise too close to tell if one is within that margin. Signs are counted likewise. A percentage is null where the mean size is within the margin. Agreement between methods doesn't show that they're right.", "quantities": [{"quantity": "the energy to take up the last ligand, in eV", "methods_and_checks": ["A model of a step in thermal atomic layer etching. Materials and reagents are varied systematically, so this pair needn't be a known or workable etch. Each value is the energy of its equation's right side less the left, so a large positive one is a very unfavourable step. What isn't in square brackets is a gas. Each gas is the one written molecule, though some would condense or form dimers, as those of Al and Ga do strongly. Plane-wave PAW DFT, with no zero-point terms. Learned potentials proposed the structures, r²SCAN+rVV10 converged them, and any other method is a single point on those. RPBE has no dispersion term, so can put a state that dispersion binds, as it does a large adsorbed molecule, far too high. This sort of step hasn't been checked against measurements on surfaces. With two or more ligands on the atom, one search alone can miss a far lower form. "], "members": [{"member": "1", "note": "[surface] + PMe₃ → [Zn with 1 PMe₃]. PMe₃ is trimethylphosphine.", "r²SCAN+rVV10": -1.11, "HSE06-D3(BJ)": -1.15, "rev-vdW-DF2": -1.0, "RPBE": -0.26, "ωB97M-V": -1.06}, {"member": "2", "note": "[Zn with 1 PMe₃] + PMe₃ → [Zn with 2 PMe₃]. PMe₃ is trimethylphosphine. By a learned potential, the surface with 2 PMe₃ on its Zn atom is metastable by about 0.5 eV.", "r²SCAN+rVV10": -0.75, "HSE06-D3(BJ)": -0.81, "rev-vdW-DF2": -0.66, "RPBE": 0.38, "ωB97M-V": -0.81}], "agreement": {"margin": 0.03, "all methods but RPBE": {"on_each_member's_sign": {"agree": 2, "disagree": 0}, "on_each_pair's_order": {"agree": 1, "disagree": 0}}, "all methods": {"on_each_member's_sign": {"agree": 1, "disagree": 1}, "on_each_pair's_order": {"agree": 1, "disagree": 0}}, "HSE06-D3(BJ) against r²SCAN+rVV10": {"on_each_member's_sign": {"agree": 2, "disagree": 0}, "on_each_pair's_order": {"agree": 1, "disagree": 0}, "mean_difference": -0.05, "mean_absolute_difference_as_percent_of_the_mean_size": 5.4, "mean_absolute_difference_in_changes_between_members_as_percent_of_their_mean_size": 5.6}, "rev-vdW-DF2 against r²SCAN+rVV10": {"on_each_member's_sign": {"agree": 2, "disagree": 0}, "on_each_pair's_order": {"agree": 1, "disagree": 0}, "mean_difference": 0.1, "mean_absolute_difference_as_percent_of_the_mean_size": 10.8, "mean_absolute_difference_in_changes_between_members_as_percent_of_their_mean_size": 5.6}, "ωB97M-V against r²SCAN+rVV10": {"on_each_member's_sign": {"agree": 2, "disagree": 0}, "on_each_pair's_order": {"agree": 1, "disagree": 0}, "mean_difference": -0.005, "mean_absolute_difference_as_percent_of_the_mean_size": 5.9, "mean_absolute_difference_in_changes_between_members_as_percent_of_their_mean_size": 30.6}, "RPBE against r²SCAN+rVV10": {"on_each_member's_sign": {"agree": 1, "disagree": 1}, "on_each_pair's_order": {"agree": 1, "disagree": 0}, "mean_difference": 0.99, "mean_absolute_difference_as_percent_of_the_mean_size": 106.5, "mean_absolute_difference_in_changes_between_members_as_percent_of_their_mean_size": 77.8}}}, {"quantity": "the energy for the atom to leave with its ligands, in eV", "methods_and_checks": ["A model of a step in thermal atomic layer etching. Materials and reagents are varied systematically, so this pair needn't be a known or workable etch. Each value is the energy of its equation's right side less the left, so a large positive one is a very unfavourable step. What isn't in square brackets is a gas. Each gas is the one written molecule, though some would condense or form dimers, as those of Al and Ga do strongly. Plane-wave PAW DFT, with no zero-point terms. Learned potentials proposed the structures, r²SCAN+rVV10 converged them, and any other method is a single point on those. RPBE has no dispersion term, so can put a state that dispersion binds, as it does a large adsorbed molecule, far too high. This sort of step hasn't been checked against measurements on surfaces. With two or more ligands on the atom, one search alone can miss a far lower form. "], "members": [{"member": "1", "note": "[Zn with 1 PMe₃] → [vacancy] + ZnCl₂(PMe₃). In r²SCAN+rVV10 the vacancy can heal by 0.8 eV.", "r²SCAN+rVV10": 2.52, "HSE06-D3(BJ)": 2.63, "rev-vdW-DF2": 2.25, "RPBE": 0.7, "ωB97M-V": 2.55}, {"member": "2", "note": "[Zn with 2 PMe₃] → [vacancy] + ZnCl₂(PMe₃)₂. By a learned potential, the surface with 2 PMe₃ on its Zn atom is metastable by about 0.5 eV. In r²SCAN+rVV10 the vacancy can heal by 0.8 eV.", "r²SCAN+rVV10": 2.18, "HSE06-D3(BJ)": 2.39, "rev-vdW-DF2": 1.98, "RPBE": -0.19, "ωB97M-V": 2.38}], "agreement": {"margin": 0.03, "all methods but RPBE": {"on_each_member's_sign": {"agree": 2, "disagree": 0}, "on_each_pair's_order": {"agree": 1, "disagree": 0}}, "all methods": {"on_each_member's_sign": {"agree": 1, "disagree": 1}, "on_each_pair's_order": {"agree": 1, "disagree": 0}}, "HSE06-D3(BJ) against r²SCAN+rVV10": {"on_each_member's_sign": {"agree": 2, "disagree": 0}, "on_each_pair's_order": {"agree": 1, "disagree": 0}, "mean_difference": 0.16, "mean_absolute_difference_as_percent_of_the_mean_size": 6.8, "mean_absolute_difference_in_changes_between_members_as_percent_of_their_mean_size": 29.4}, "rev-vdW-DF2 against r²SCAN+rVV10": {"on_each_member's_sign": {"agree": 2, "disagree": 0}, "on_each_pair's_order": {"agree": 1, "disagree": 0}, "mean_difference": -0.235, "mean_absolute_difference_as_percent_of_the_mean_size": 10.0, "mean_absolute_difference_in_changes_between_members_as_percent_of_their_mean_size": 20.6}, "ωB97M-V against r²SCAN+rVV10": {"on_each_member's_sign": {"agree": 2, "disagree": 0}, "on_each_pair's_order": {"agree": 1, "disagree": 0}, "mean_difference": 0.115, "mean_absolute_difference_as_percent_of_the_mean_size": 4.9, "mean_absolute_difference_in_changes_between_members_as_percent_of_their_mean_size": 50.0}, "RPBE against r²SCAN+rVV10": {"on_each_member's_sign": {"agree": 1, "disagree": 1}, "on_each_pair's_order": {"agree": 1, "disagree": 0}, "mean_difference": -2.1, "mean_absolute_difference_as_percent_of_the_mean_size": 89.1, "mean_absolute_difference_in_changes_between_members_as_percent_of_their_mean_size": 161.8}}}, {"quantity": "the energy of the whole removal from this site, in eV", "methods_and_checks": ["A model of a step in thermal atomic layer etching. Materials and reagents are varied systematically, so this pair needn't be a known or workable etch. Each value is the energy of its equation's right side less the left, so a large positive one is a very unfavourable step. What isn't in square brackets is a gas. Each gas is the one written molecule, though some would condense or form dimers, as those of Al and Ga do strongly. Plane-wave PAW DFT, with no zero-point terms. Learned potentials proposed the structures, r²SCAN+rVV10 converged them, and any other method is a single point on those. RPBE has no dispersion term, so can put a state that dispersion binds, as it does a large adsorbed molecule, far too high. This sort of step hasn't been checked against measurements on surfaces. With two or more ligands on the atom, one search alone can miss a far lower form. "], "members": [{"member": "1", "note": "[surface] + PMe₃ → [vacancy] + ZnCl₂(PMe₃). In r²SCAN+rVV10 the vacancy can heal by 0.8 eV.", "r²SCAN+rVV10": 1.41, "HSE06-D3(BJ)": 1.48, "rev-vdW-DF2": 1.25, "RPBE": 0.44, "ωB97M-V": 1.49}, {"member": "2", "note": "[surface] + 2 PMe₃ → [vacancy] + ZnCl₂(PMe₃)₂. In r²SCAN+rVV10 the vacancy can heal by 0.8 eV.", "r²SCAN+rVV10": 0.32, "HSE06-D3(BJ)": 0.43, "rev-vdW-DF2": 0.32, "RPBE": -0.07, "ωB97M-V": 0.51}], "agreement": {"margin": 0.03, "all methods but RPBE": {"on_each_member's_sign": {"agree": 2, "disagree": 0}, "on_each_pair's_order": {"agree": 1, "disagree": 0}}, "all methods": {"on_each_member's_sign": {"agree": 1, "disagree": 1}, "on_each_pair's_order": {"agree": 1, "disagree": 0}}, "HSE06-D3(BJ) against r²SCAN+rVV10": {"on_each_member's_sign": {"agree": 2, "disagree": 0}, "on_each_pair's_order": {"agree": 1, "disagree": 0}, "mean_difference": 0.09, "mean_absolute_difference_as_percent_of_the_mean_size": 10.4, "mean_absolute_difference_in_changes_between_members_as_percent_of_their_mean_size": 3.7}, "rev-vdW-DF2 against r²SCAN+rVV10": {"on_each_member's_sign": {"agree": 2, "disagree": 0}, "on_each_pair's_order": {"agree": 1, "disagree": 0}, "mean_difference": -0.08, "mean_absolute_difference_as_percent_of_the_mean_size": 9.2, "mean_absolute_difference_in_changes_between_members_as_percent_of_their_mean_size": 14.7}, "ωB97M-V against r²SCAN+rVV10": {"on_each_member's_sign": {"agree": 2, "disagree": 0}, "on_each_pair's_order": {"agree": 1, "disagree": 0}, "mean_difference": 0.135, "mean_absolute_difference_as_percent_of_the_mean_size": 15.6, "mean_absolute_difference_in_changes_between_members_as_percent_of_their_mean_size": 10.1}, "RPBE against r²SCAN+rVV10": {"on_each_member's_sign": {"agree": 1, "disagree": 1}, "on_each_pair's_order": {"agree": 1, "disagree": 0}, "mean_difference": -0.68, "mean_absolute_difference_as_percent_of_the_mean_size": 78.6, "mean_absolute_difference_in_changes_between_members_as_percent_of_their_mean_size": 53.2}}}, {"quantity": "the energy of the whole removal from the bulk crystal, in eV", "methods_and_checks": ["A model of a step in thermal atomic layer etching. Materials and reagents are varied systematically, so this pair needn't be a known or workable etch. Each value is the energy of its equation's right side less the left, so a large positive one is a very unfavourable step. What isn't in square brackets is a gas. Each gas is the one written molecule, though some would condense or form dimers, as those of Al and Ga do strongly. Plane-wave PAW DFT, with no zero-point terms. Learned potentials proposed the structures, r²SCAN+rVV10 converged them, and any other method is a single point on those. RPBE has no dispersion term, so can put a state that dispersion binds, as it does a large adsorbed molecule, far too high. This sort of step hasn't been checked against measurements on surfaces. With two or more ligands on the atom, one search alone can miss a far lower form. "], "members": [{"member": "1", "note": "[Zn's share of the crystal] + PMe₃ → ZnCl₂(PMe₃).", "r²SCAN+rVV10": 0.44, "HSE06-D3(BJ)": 0.48, "rev-vdW-DF2": 0.33, "RPBE": -0.29, "ωB97M-V": 0.54}, {"member": "2", "note": "[Zn's share of the crystal] + 2 PMe₃ → ZnCl₂(PMe₃)₂.", "r²SCAN+rVV10": -0.65, "HSE06-D3(BJ)": -0.57, "rev-vdW-DF2": -0.59, "RPBE": -0.8, "ωB97M-V": -0.44}], "agreement": {"margin": 0.03, "all methods but RPBE": {"on_each_member's_sign": {"agree": 2, "disagree": 0}, "on_each_pair's_order": {"agree": 1, "disagree": 0}}, "all methods": {"on_each_member's_sign": {"agree": 1, "disagree": 1}, "on_each_pair's_order": {"agree": 1, "disagree": 0}}, "HSE06-D3(BJ) against r²SCAN+rVV10": {"on_each_member's_sign": {"agree": 2, "disagree": 0}, "on_each_pair's_order": {"agree": 1, "disagree": 0}, "mean_difference": 0.06, "mean_absolute_difference_as_percent_of_the_mean_size": 11.0, "mean_absolute_difference_in_changes_between_members_as_percent_of_their_mean_size": 3.7}, "rev-vdW-DF2 against r²SCAN+rVV10": {"on_each_member's_sign": {"agree": 2, "disagree": 0}, "on_each_pair's_order": {"agree": 1, "disagree": 0}, "mean_difference": -0.025, "mean_absolute_difference_as_percent_of_the_mean_size": 15.6, "mean_absolute_difference_in_changes_between_members_as_percent_of_their_mean_size": 15.6}, "ωB97M-V against r²SCAN+rVV10": {"on_each_member's_sign": {"agree": 2, "disagree": 0}, "on_each_pair's_order": {"agree": 1, "disagree": 0}, "mean_difference": 0.155, "mean_absolute_difference_as_percent_of_the_mean_size": 28.4, "mean_absolute_difference_in_changes_between_members_as_percent_of_their_mean_size": 10.1}, "RPBE against r²SCAN+rVV10": {"on_each_member's_sign": {"agree": 1, "disagree": 1}, "on_each_pair's_order": {"agree": 1, "disagree": 0}, "mean_difference": -0.44, "mean_absolute_difference_as_percent_of_the_mean_size": 80.7, "mean_absolute_difference_in_changes_between_members_as_percent_of_their_mean_size": 53.2}}}]}